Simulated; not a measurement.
{"formula": "Ca5Sn2Te2", "space_group": "Cmce", "property": "band gap", "method": {"name": "HSE06, without phonons or spin–orbit coupling, but for the values that name the coupling", "program": "dft", "known_error": "In our tests on 150 semiconductors to which it gave 1 to 4 eV, HSE06 missed the measured gap by 0.3 eV on average, and was up to about 1 eV too narrow in ionic ones."}, "notes": ["The change that spin–orbit coupling makes to the gap is from HSE06 made self-consistent with it.", "Coordinates of k are in the reciprocal axes of the conventional cell."], "structure": {"cell": {"a": 16.113, "b": 8.214, "c": 8.233}, "sites": [["Ca", "4a", 0, 0, 0], ["Ca", "16g", 0.1347, 0.1693, 0.3333], ["Sn", "8f", 0, 0.1264, 0.6263], ["Te", "8d", 0.2057, 0, 0]], "relaxed_in": "r²SCAN+rVV10", "starting_structure": "a guess, made by putting other elements into another crystal's structure, and relaxing or resizing it with learned potentials"}, "values": {"band_gap_eV": 1.26, "gap_type": "indirect", "valence_top_at": "zone-boundary point k = (1, 0, 0)", "conduction_bottom_at": "zone-boundary point k = (0, 0, 0.5)", "least_direct_gap_eV": 1.33, "least_direct_gap_at": "Γ", "band_gap_with_spin_orbit_eV": 1.25, "least_direct_gap_with_spin_orbit_eV": 1.31}, "ground_state": {"method": "r²SCAN+rVV10", "program": "dft", "energy_above_hull_meV_per_atom": 0, "band_gap_eV": 1.04, "band_gap_with_spin_orbit_eV": 1.03, "magnetic_order": "none"}, "run_times": {"this_property": ["HSE06 single point with band energies (18 atoms, 36 k-points, bands at 4 k-points): 41 s on 32 vCPUs (Intel Xeon).", "HSE06 single point with band energies (18 atoms, 6 k-points, bands at 3 k-points): 20 s on 16 vCPUs (AMD EPYC).", "HSE06+SOC single point with band energies (18 atoms, 6 k-points, bands at 3 k-points): 48 s on 32 vCPUs (AMD EPYC).", "Together these used 53 vCPU-minutes."]}}